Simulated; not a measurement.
{"title": "Ordered monolayers of R–SO₃H (R = dodecyl) on bare RuAl(110)", "method": "Plane-wave PAW DFT in VASP 6.6.1, at 0 K with no vibrations. rev-vdW-DF2 relaxed the structures, and r²SCAN+rVV10, optB88-vdW and BEEF-vdW are single points on those. The three vdW-DFs use VASP's recommended PAW datasets at 500 eV, and r²SCAN+rVV10 harder ones at 600 eV. The single points have real-space projectors, a dipole correction and on a metal a finer mesh of k-points than the relaxations. Smearing is Gaussian, of 0.15 eV on a metal and otherwise 0.03, and energies are extrapolated to none. At each density, rigid molecules with extended chains were packed from random starts, the learned potential PET-MAD-S with D3 relaxed and varied the best of those, and DFT relaxed the lowest few. The free molecule is the lowest of up to four conformers, with its chain extended. Where a layer seemed to lie too high it had a further start, which was built from a like layer with another tail or on a like face, or came from a longer search on the potential.", "known_errors": "This kind of calculation missed our marks against measured monolayers, each of which was compared at its measured density, or else at the one with the lowest energy per molecule. For 33 layers the change of work function was off by 0.5 to 0.6 eV (69 to 87%, by the functional), mostly too negative, which is about as poor as guessing one value. Only 8 of those were measured from a clean face, and there rev-vdW-DF2 was off by 0.4 eV (56%). The tilts of 22 were off by 23° (109%), mostly too large. The thicknesses of 13 were off by 18%, and the densities of 18 by 19%, both mostly too small. The energies are unchecked. A second, harder search of 55 random layers found a packing over 0.1 eV lower for 3 of them, by up to 0.3 eV (16%). It moved their changes of work function, which depend strongly on the packing, by about 0.14 eV (12%) on average, and by up to 1.6 eV. Finer k-points moved 16 layers' energies by at most 0.02 eV (0.3% on average). The layer is a perfect crystal with at most three molecules in its cell, on a flat face. So small a cell can space the heads unevenly, which overstates a layer's crowding. A real layer has disordered chains, domains and pinholes, and may rebuild the face, as thiolates do on Cu, Ag and Au by binding adatoms. The search started from the stated form of the head, with acidic protons free to move, so another form may be lower. No barrier to forming the layer, or to its falling apart, was calculated. The energies leave out the entropy that a gas loses on binding, and any solvent, so they don't by themselves say which density forms. ", "face": {"name": "bare RuAl(110)", "made": "The slab was cut from the bulk crystal, with 4 atomic layers. The lowest 2 are held at the bulk's places. It keeps the lattice constants of r²SCAN+rVV10, and was relaxed again in each layer's own cell.", "caveat": "In r²SCAN+rVV10 this slab is slightly lower with weak magnetic moments, which may be an artefact of the functional."}, "molecule": {"formula": "C₁₂H₂₆O₃S", "smiles": "OS(=O)(=O)CCCCCCCCCCCC", "R": "dodecyl"}, "equation": "R–SO₃H → RSO₃* + ½ H₂", "notation": "* marks what is on the face, and a negative energy is downhill from the clean face and the gas. A tilt is from the face's normal, and the thickness runs from the clean face's highest atom to each molecule's highest, both other than H, and is averaged over the cell's molecules. The change of work function is that of the vacuum level over the face, against that under the slab.", "layers": [{"molecules_per_nm²": 3.99, "area_per_molecule_Å²": 25.1, "molecules_in_the_cell": 1, "k_points": "9×9", "energy_of_the_equation_per_molecule_eV": {"rev-vdW-DF2": -2.56, "r²SCAN+rVV10": -2.68, "optB88-vdW": -3.08, "BEEF-vdW": -2.0}, "energy_per_area_in_rev-vdW-DF2_eV_per_nm²": -10.2, "change_of_work_function_eV": {"rev-vdW-DF2": 0.11, "r²SCAN+rVV10": 0.2, "optB88-vdW": 0.17, "BEEF-vdW": 0.28}, "work_function_of_the_clean_slab_eV": {"rev-vdW-DF2": 4.97, "r²SCAN+rVV10": 4.81, "optB88-vdW": 4.92, "BEEF-vdW": 4.91}, "tilt_of_each_tail_degrees": [44], "thickness_Å": 14.1, "gauche_bonds_within_the_cell's_tails": 0, "each_molecule's_bonds_to_the_face_Å": ["O–Ru 2.13, O–Ru 2.14"], "packings_relaxed_with_the_potential": 80, "DFT's_other_packings_above_it_eV_per_molecule": [0.03, 0.16]}, {"molecules_per_nm²": 3.19, "area_per_molecule_Å²": 31.3, "molecules_in_the_cell": 2, "k_points": "5×6", "energy_of_the_equation_per_molecule_eV": {"rev-vdW-DF2": -2.52, "r²SCAN+rVV10": -2.65, "optB88-vdW": -3.01, "BEEF-vdW": -2.1}, "energy_per_area_in_rev-vdW-DF2_eV_per_nm²": -8.1, "change_of_work_function_eV": {"rev-vdW-DF2": -0.87, "r²SCAN+rVV10": -0.85, "optB88-vdW": -0.83, "BEEF-vdW": -0.73}, "work_function_of_the_clean_slab_eV": {"rev-vdW-DF2": 4.95, "r²SCAN+rVV10": 4.81, "optB88-vdW": 4.92, "BEEF-vdW": 4.91}, "tilt_of_each_tail_degrees": [53, 56], "thickness_Å": 12.1, "gauche_bonds_within_the_cell's_tails": 0, "each_molecule's_bonds_to_the_face_Å": ["O–Ru 2.14, O–Ru 2.17", "O–Al 1.97, O–Ru 2.23, O–Ru 2.30"], "packings_relaxed_with_the_potential": 80, "DFT's_other_packings_above_it_eV_per_molecule": [0.03, 0.1]}], "between_the_densities": {"molecules_per_nm²_with_the_lowest_energy_per_molecule": {"rev-vdW-DF2": 3.99, "r²SCAN+rVV10": 3.99, "optB88-vdW": 3.99, "BEEF-vdW": 3.19}, "one_density_is_within_0.05_eV_of_the_lowest_in_every_method": false, "energy_of_each_added_molecule_eV": {"from 3.19 to 3.99 per nm²": {"rev-vdW-DF2": -2.7, "r²SCAN+rVV10": -2.8, "optB88-vdW": -3.3, "BEEF-vdW": -1.6}}, "note": "An added molecule's energy is a small difference between two layers, which magnifies their errors several times."}, "structure_of_one_layer": {"molecules_per_nm²": 3.99, "cell_Å": [[-2.977, 4.21, 0.0], [-2.977, -4.21, 0.0], [0.0, 0.0, 42.0]], "atoms_Å": ["Ru -2.98 2.10 1.00 held", "Al -4.47 0.00 1.00 held", "Ru 0.00 0.00 3.10 held", "Al -1.49 -2.10 3.10 held", "Ru -2.98 -2.10 5.21", "Al -1.48 0.00 5.23", "Ru -3.03 0.01 7.36", "Al -1.48 2.05 7.27", "Ru -2.98 -2.10 1.00 held", "Al -1.49 0.00 1.00 held", "Ru -2.98 0.00 3.10 held", "Al -1.49 2.10 3.10 held", "Ru -2.98 2.10 5.21", "Al -4.48 0.00 5.23", "Ru -2.92 -4.21 7.40", "Al -1.50 -2.04 7.28", "O -3.21 0.17 9.47", "S -4.43 -0.01 10.35", "O -4.49 1.01 11.38", "O -5.70 -0.06 9.53", "C -4.21 -1.61 11.10", "C -4.93 -1.77 12.44", "C -4.64 -3.16 13.00", "C -5.41 -3.48 14.28", "C -5.09 -4.88 14.81", "C -5.87 -5.25 16.07", "C -5.54 -6.64 16.59", "C -6.31 -7.03 17.85", "C -5.97 -8.42 18.37", "C -6.73 -8.81 19.64", "C -6.36 -10.20 20.16", "C -7.11 -10.57 21.44", "H -3.12 -1.71 11.22", "H -4.54 -2.35 10.36", "H -6.02 -1.64 12.30", "H -4.59 -0.99 13.14", "H -3.55 -3.26 13.18", "H -4.89 -3.92 12.23", "H -5.18 -2.72 15.05", "H -6.50 -3.39 14.08", "H -5.30 -5.63 14.02", "H -4.01 -4.95 15.02", "H -5.66 -4.50 16.87", "H -6.96 -5.17 15.87", "H -4.45 -6.71 16.79", "H -5.74 -7.39 15.79", "H -7.40 -6.97 17.65", "H -6.12 -6.28 18.65", "H -4.88 -8.48 18.57", "H -6.17 -9.17 17.58", "H -6.54 -8.06 20.43", "H -7.82 -8.77 19.44", "H -5.27 -10.24 20.34", "H -6.57 -10.95 19.37", "H -6.85 -9.88 22.26", "H -8.20 -10.53 21.29", "H -6.86 -11.59 21.78"]}, "run_times": ["rev-vdW-DF2 relaxation of a molecule in VASP, with the learned potential PET-MAD-S choosing the steps, 3 runs (42 atoms): 428 to 532 s each on 32 vCPUs (AMD EPYC, Intel Xeon).", "single points of a molecule in VASP, in rev-vdW-DF2, optB88-vdW, BEEF-vdW (42 atoms): 502 s on 32 vCPUs (AMD EPYC).", "single points of a molecule in VASP, in r²SCAN+rVV10 (42 atoms): 347 s on 32 vCPUs (AMD EPYC).", "rev-vdW-DF2 relaxation of a molecule in VASP, with the learned potential PET-MAD-S choosing the steps (2 atoms): 160 s on 8 vCPUs (AMD EPYC).", "single points of a molecule in VASP, in rev-vdW-DF2, optB88-vdW, BEEF-vdW (2 atoms): 206 s on 8 vCPUs (AMD EPYC).", "single points of a molecule in VASP, in r²SCAN+rVV10 (2 atoms): 183 s on 8 vCPUs (AMD EPYC).", "search over packings with the learned potential PET-MAD-S and D3 (57 atoms): 201 s on 16 vCPUs (AMD EPYC).", "rev-vdW-DF2 relaxation in VASP, with the learned potential PET-MAD-S choosing the steps, 7 runs (57 to 122 atoms): 1,107 to 4,996 s each on 32 vCPUs (AMD EPYC, Intel Xeon).", "rev-vdW-DF2 relaxation in VASP, with the learned potential PET-MAD-S choosing the steps, 6 runs (16 to 40 atoms): 523 to 2,146 s each on 16 vCPUs (AMD EPYC, Intel Xeon).", "single points in VASP, in rev-vdW-DF2, optB88-vdW, BEEF-vdW, 3 runs (57 to 122 atoms): 1,778 to 5,546 s each on 32 vCPUs (AMD EPYC, Intel Xeon).", "single points in VASP, in r²SCAN+rVV10, 4 runs (16 to 122 atoms): 2,075 to 6,422 s each on 32 vCPUs (AMD EPYC, Intel Xeon).", "single points in VASP, in rev-vdW-DF2, with spin, 2 runs (57 to 122 atoms): 737 to 1,980 s each on 32 vCPUs (AMD EPYC).", "single points in VASP, in rev-vdW-DF2, optB88-vdW, BEEF-vdW, 3 runs (16 to 40 atoms): 1,197 to 2,850 s each on 16 vCPUs (AMD EPYC, Intel Xeon).", "search over packings with the learned potential PET-MAD-S and D3 (122 atoms): 471 s on 32 vCPUs (AMD EPYC)."]}